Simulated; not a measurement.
{"title": "Diffusion of Li through ZrC, as an interstitial", "series": ["Guests in ZrC, between the sites", "Li in conducting carbides, between the sites"], "method": "Plane-wave PAW DFT in our DFT code, in a neutral periodic cell of the ideal crystal, of fixed size, at 0 K, with no zero-point energy or spin–orbit coupling. The learned potential PET-OMat-S 1.0 proposed starting structures, and gives none of the values. r²SCAN relaxed them with quicker settings: a 2×2×2 k-mesh, a smearing of 0.2 eV, coarser grids, larger cores for a host's late metals, and plane waves that fade out around 390 eV. r²SCAN's energies are single points at those structures, on a 5×5×5 mesh (interpolated from a coarser one) with that cutoff at 390 eV and a search for lower electronic and magnetic states, and are extrapolated from a smearing of 0.1 eV to none. PBEsol, RPBE and optB86b-vdW gave single points on the coarse mesh, with spin only where r²SCAN has moments and with those structures stretched to each one's own lattice, and take r²SCAN's correction for the mesh.", "search": "The potential found 5 forms and tried 14 paths between them. r²SCAN then made 9 relaxations, screened the saddles that could matter by single points, and made 1 climbing-image elastic band, from bent starts. No saddle's vibrations were calculated. The search lets the guest push out a host atom that stays near, but adds no other defect to the ideal crystal. This is diffusion through the perfect lattice, while in a real film grain boundaries are often much faster.", "definitions": "The migration barrier is the highest saddle of the lowest path found on which the guest can travel without end, over the defect's lowest form. The highest saddle over the guest's own element is the solution energy plus the barrier. The guest comes from body-centred cubic Li. The host's formation energy takes its carbon from diamond. A relaxation volume is by how much the defect would swell a free crystal, and directions are on the conventional cell's three axes.", "known_errors": "Interstitials' barriers in compounds haven't been checked against measurements. In tests, a final mesh 1.6 times as dense moved 9 barriers by 0.01 eV on average (0.4% of their size, and 0.03 eV at most), and 21 vacancies' formation energies by 0.03 eV on average (1.4% of their size, and 0.13 eV at most). Cells of twice the size moved 14 barriers by 0.09 eV on average (3.0% of their size, and 0.39 eV at most), and 12 vacancies' formation energies by 0.07 eV on average (2.3% of their size, and 0.29 eV at most). VASP in our DFT code's place moved 7 barriers by 0.01 eV on average (0.3% of their size, and 0.02 eV at most), and 4 vacancies' formation energies by 0.01 eV on average (0.3% of their size, and 0.02 eV at most). The search can miss a lower path or form. Of 53 routes that a test searched again, twice as hard and with other potentials, 4 ended with a saddle or a resting form over 0.1 eV lower, and 2 with one that much higher, by up to 23% of the barrier. ", "host": {"name": "ZrC", "structure": "rock salt", "space_group": "Fm-3m (225)", "r²SCAN lattice constants, Å": [4.712, 4.712, 4.712], "r²SCAN bulk modulus, GPa": 230, "supercell": "128 sites, at least 13.33 Å from their images", "formation energy, eV per atom": {"r²SCAN": -1.06, "PBEsol": -0.93, "RPBE": -0.92, "optB86b-vdW": -0.99}, "r²SCAN mean Bader charges, e": {"Zr": 2.0, "C": -2.0}, "r²SCAN chemical potentials, in eV from the pure elements'": {"Zr-rich (where C vacancies cost nothing)": {"Zr": -0.98, "C": -1.14}, "C-rich": {"Zr": -2.13, "C": 0.0}}}, "values": {"migration barrier, eV": {"r²SCAN": 1.45, "PBEsol": 1.46, "RPBE": 1.36, "optB86b-vdW": 1.45}, "solution energy, eV": {"r²SCAN": 3.13, "PBEsol": 3.22, "RPBE": 3.26, "optB86b-vdW": 3.2}, "highest saddle over the guest's own element, eV": {"r²SCAN": 4.58, "PBEsol": 4.68, "RPBE": 4.62, "optB86b-vdW": 4.64}, "directions": "That barrier is for travel in all three dimensions.", "agreement": "r²SCAN, PBEsol, RPBE and optB86b-vdW put the migration barrier from 1.36 to 1.46 eV, a spread of 7% of r²SCAN's value."}, "rates": {"about": "Each is log₁₀ of a rate in s⁻¹, as ν exp(−E/kT) with that functional's energy. ν is 13 THz, the frequency in a sine-shaped well of the limiting hop's r²SCAN height, length and mass. That leaves out the entropy and the number of equivalent hops, which can add two or more decades, and an error of 0.1 eV is 0.75 decades at 400 °C.", "one interstitial's passages over the highest saddle": {"100 °C": {"r²SCAN": -6.4, "PBEsol": -6.6, "RPBE": -5.2, "optB86b-vdW": -6.4}, "400 °C": {"r²SCAN": 2.3, "PBEsol": 2.2, "RPBE": 2.9, "optB86b-vdW": 2.3}, "800 °C": {"r²SCAN": 6.3, "PBEsol": 6.3, "RPBE": 6.7, "optB86b-vdW": 6.3}}}, "the lowest form, in r²SCAN": {"form": "The guest lies off the sites, 2.04 Å from the nearest.", "guest's nearest atoms' distances, Å": {"C": [2.03, 2.03, 2.03, 2.03], "Zr": [2.22, 2.22, 2.22, 2.22]}, "guest's Bader charge, e": 0.78, "guest's Bader volume, Å³": 2.2, "guest's moment, μB": 0.0, "relaxation volume, Å³": 7.9, "atoms around the guest (x y z from it, Å)": "C -1.17 1.17 1.17; C 1.17 1.17 -1.17; C 1.17 -1.17 1.17; C -1.17 -1.17 -1.17; Zr 1.28 1.28 1.28; Zr -1.28 1.28 -1.28; Zr -1.28 -1.28 1.28; Zr 1.28 -1.28 -1.28"}, "the highest saddle, in r²SCAN": {"on a hop in which": "the guest moves 2.36 Å", "guest's nearest atoms' distances, Å": {"C": [1.82, 1.82], "Zr": [2.04, 2.04]}, "guest's Bader charge, e": 0.78, "guest's Bader volume, Å³": 2.3, "guest's moment, μB": 0.0, "relaxation volume, Å³": 10.5, "atoms around the guest (x y z from it, Å)": "C 1.28 -1.29 0.00; C -1.29 1.29 0.00; Zr 1.44 1.44 0.00; Zr -1.45 -1.44 0.00; Zr 1.18 -1.18 -2.31; Zr 1.18 -1.18 2.31; Zr -1.18 1.18 -2.31; Zr -1.18 1.18 2.31; C 1.19 1.20 2.31; C -1.20 -1.19 -2.31; C 1.19 1.20 -2.31; C -1.20 -1.19 2.31"}, "path": {"about": "Energies here are r²SCAN's with the quicker settings, over form A, which is the lowest with the final ones. These hops can be repeated without end, and each round advances the guest by 2.36 Å along [1 0 0] on average.", "forms": {"A": {"energy, eV": 0.0, "form": "The guest lies off the sites, 2.04 Å from the nearest."}}, "hops": [{"from": "A", "to": "A", "in which": "the guest moves 2.36 Å", "top, eV": 1.43}]}, "run_times": ["r²SCAN relaxation of the perfect supercell, in our DFT code (128 atoms): 56 s on 16 vCPUs (AMD EPYC).", "r²SCAN single points at the full cutoff, on the fine mesh with a search for lower electronic states, and on the coarse mesh, in our DFT code (128 atoms): 667 s on 16 vCPUs (AMD EPYC).", "single points in PBEsol, RPBE, optB86b-vdW, in our DFT code (128 atoms): 83 s on 8 vCPUs (AMD EPYC).", "relaxations of a reference crystal or molecule in each functional, in our DFT code, 8 runs (2 to 8 atoms): 4 to 13 s each on 8 vCPUs (AMD EPYC).", "a search for forms and paths with the learned potential PET-OMat-S 1.0, which only proposes structures (129 atoms): 193 s on 8 vCPUs (Intel Xeon).", "a stretch of the search for the lowest path, which is many r²SCAN relaxations and elastic bands, in our DFT code (129 atoms): 54 s on one H100.", "r²SCAN single points at the full cutoff, on the fine mesh with a search for lower electronic states, and on the coarse mesh, in our DFT code, 2 runs (129 atoms): 29 to 38 s each on one H100.", "single points in PBEsol, RPBE, optB86b-vdW, in our DFT code (129 atoms): 13 s on one H100."]}